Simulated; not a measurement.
{"property": "nucleation of a metal on a surface: a small cluster, flat against heaped", "metal": "Ru", "atoms": 6, "substrate": "bare rutile TiO₂(110)", "series": ["Ru clusters on bare rutile TiO₂(110), by the number of atoms", "Clusters of 6 atoms on bare rutile TiO₂(110), by the metal", "Clusters of 6 Ru atoms, by the substrate"], "slab": "The slab was cut from the bulk crystal, with 3 trilayers, of which the lowest is held. Its back has split water, which stands in for the crystal below. Its cell has 126 atoms. Binding on this face swings with the number of layers. The slab's highest filled level lies in its lower half, about 0.3 eV inside the upper half's gap.", "method": "Plane-wave PAW DFT, with a dipole correction, a 2×2 k-mesh and 0.03 eV of Gaussian smearing, from which the energies are extrapolated to none. r²SCAN+rVV10 (cutoff 570 eV) chose the structures. PBEsol (510 eV) and rev-vdW-DF2 (510 eV) relaxed those again wherever they give a value, with no wider search. All are on r²SCAN+rVV10's lattice. HSE06+D3(BJ) (510 eV) gives single points on r²SCAN+rVV10's structures. In the DFT code each final energy had a search for lower electronic states with collinear spins, which doesn't try every magnetic order. There is no spin–orbit, zero-point or thermal term, and no vibrations were calculated. The free atom is in each method's lowest state, which needn't be the real atom's.", "search": "The learned potentials PET-MAD-S v1.6.0 and PET-OMat-S v1.0.0 (with D3) and a third one relaxed 510 random, grown and altered starts, and any that split or came within 4.3 Å of its periodic image was dropped. r²SCAN+rVV10 at 450 eV on a 1×1 k-mesh shifted off Γ began to relax 21 of their low structures, and went on with 8, of which 2 had the full settings. A potential also chose some of the relaxations' steps, but every structure here ends on DFT's own forces (at most 0.06 eV/Å, or 0.08 in the other relaxed methods). The lone adatom was relaxed from a structure that another search had found.", "definitions": "A cluster is heaped if an atom sits on top of others, or stands over 1.2 Å above one and clearly further from the slab, so an upright one counts. Any other is called flat, and can be tilted, puckered or even three-dimensional. Either may be a saddle. One under which a bond of the slab has parted counts apart, as reacted. Reactions, alloying and defects weren't searched for. But for their difference, the energies are of the lower of flat and heaped, and a positive binding is a gain.", "known_errors": "This method missed our own marks against measurements. In r²SCAN+rVV10, dimers' binding on metals had a median error of 47% (0.09 eV; always guessing the measured median gives 34%), too strong in 6 of 14, with the right sign in 10 of 11 changes over 0.1 eV. Lone atoms' binding, nearly all on metals, had a median error of 26% (0.53 eV; always guessing the measured median gives 15%), too strong in 21 of 26, with the right sign in 48 of 62 changes over 0.1 eV. Whether the flat cluster of six is the lower gave the observed wetting in 50 of 59 pairs, and wrongly said 'wets' in 9 and 'does not wet' in 0, while guessing that metals alone are wetted gets 50. No nitride, silica or passivated face was among these. A search of twice the effort from another seed, on 25 random pairs of this sort, ended over 0.1 eV lower for 8 of 129 structures and as much higher for 1 (by at most 1.2 eV, or 11% of that one's binding against free atoms). It found 6 forms that the first hadn't, and missed 3. With a denser mesh (and a metal one layer thicker) or a wider sheet, the binding per atom of 12 clusters of four against free atoms moved by at most 0.09 eV (2%). Heaped less flat moved by at most 0.11 eV (10% of its mean size), but for one case whose new search missed the lowest heap, by 2.0 eV.", "doubts": ["Some of these results are doubtful; see the notes after them."], "note": "Its flat form's atoms differ in height by 0.9 Å, so that form isn't a level layer.", "energies_eV": {"heaped less flat, for the whole cluster (positive if flat is lower)": {"r²SCAN+rVV10": -2.31, "PBEsol": -2.46, "rev-vdW-DF2": -2.61, "HSE06+D3(BJ)": -1.55}, "binding per atom, against lone adatoms": {"r²SCAN+rVV10": 1.87, "PBEsol": 1.95, "rev-vdW-DF2": 1.92, "HSE06+D3(BJ)": 1.39}, "binding of the last atom, against a lone adatom": {"r²SCAN+rVV10": 2.87, "PBEsol": 3.13, "rev-vdW-DF2": 3.18}, "energy per atom over the bulk metal": {"r²SCAN+rVV10": 2.22, "PBEsol": 2.29, "rev-vdW-DF2": 2.15}, "binding per atom, against free atoms": {"r²SCAN+rVV10": 4.45, "PBEsol": 5.48, "rev-vdW-DF2": 5.01, "HSE06+D3(BJ)": 3.69}, "binding against two clusters, of 4 and 2 atoms": {"r²SCAN+rVV10": 3.37, "PBEsol": 3.66, "rev-vdW-DF2": 3.79, "HSE06+D3(BJ)": 2.19}, "binding against two clusters, of 3 and 3 atoms": {"r²SCAN+rVV10": 3.63, "PBEsol": 5.05, "rev-vdW-DF2": 4.8}}, "agreement_on_the_sign": {"heaped less flat, for the whole cluster (positive if flat is lower)": "all 4 methods agree", "binding per atom, against lone adatoms": "all 4 methods agree"}, "structures_in_r²SCAN+rVV10": {"surface_cell_ang": [[10.97, 0.0], [3.31, 10.46]], "flat": {"shape": "three-dimensional", "raised_atoms": 0, "distances_between_neighbours_ang": [2.26, 2.27, 2.35, 2.39, 2.46, 2.48, 2.5, 3.17], "each_atom's_nearest_in_the_slab_ang": ["O 2.13", "O 2.06", "O 2.14, O 2.16, Ti 2.37", "O 2.01, O 2.17", "O 2.01, O 2.14", "Ti 2.68, O 2.71, O 3.06"], "heights_over_the_clean_slab's_highest_atom_but_H_ang": [1.17, 1.17, 0.59, 0.81, 0.51, 1.44], "largest_move_of_a_slab_atom_but_H_ang": 0.48, "bader_charge_e": 1.36, "atoms'_Hirshfeld_moments_muB": [1.1, 1.0, -0.8, 0.1, 0.0, 0.6], "moment_of_the_cell_muB": 2.0, "highest_filled_and_lowest_empty_level_on_the_mesh_from_the_vacuum_eV": [-4.78, -4.45], "binding_within_the_cluster_lifted_off_and_frozen_eV": 16.65, "binding_of_that_frozen_cluster_to_the_slab_eV": 7.72, "distance_to_its_periodic_image_ang": 6.0, "atoms_from_its_middle_ang": ["Ru 0.76 -1.08 0.22", "Ru 2.53 0.35 0.22", "Ru 1.11 2.27 -0.36", "Ru -2.50 -0.13 -0.14", "Ru -1.32 -2.29 -0.44", "Ru -0.58 0.88 0.49"], "nearest_slab_atoms_ang": ["O -2.16 0.10 -2.10", "O -0.66 -2.01 -2.32", "O 3.90 -0.68 -0.93", "O 1.66 -2.60 -0.96", "O -0.78 -4.30 -0.94", "O 0.27 1.86 -2.28", "O 0.32 4.20 -0.93", "O -4.38 0.67 -0.86", "Ti 2.32 1.48 -2.24", "Ti -2.70 -1.87 -2.33", "Ti -0.16 -0.09 -1.98", "O 2.69 3.57 -2.04", "O -2.10 2.58 -0.97", "Ti 0.55 -3.59 -2.15", "Ti -3.32 1.79 -2.11", "O -3.14 -3.75 -2.15", "Ti -0.93 3.41 -2.15", "O 1.71 -0.29 -2.54", "O 4.25 1.61 -2.13", "Ti 2.90 -1.80 -2.19", "O -4.61 -1.74 -2.03", "Ti 1.47 5.14 -2.11"]}, "heaped": {"shape": "three-dimensional", "raised_atoms": 2, "distances_between_neighbours_ang": [2.25, 2.25, 2.28, 2.35, 2.35, 2.35, 2.35, 2.48, 2.48, 3.26, 3.26, 3.26, 3.26], "each_atom's_nearest_in_the_slab_ang": ["O 2.10", "O 2.10", "O 2.10", "Ti 4.29", "Ti 4.29", "O 2.10"], "heights_over_the_clean_slab's_highest_atom_but_H_ang": [1.07, 1.08, 1.07, 3.07, 3.07, 1.07], "largest_move_of_a_slab_atom_but_H_ang": 0.38, "bader_charge_e": 1.09, "atoms'_Hirshfeld_moments_muB": [-0.1, -0.1, -0.1, 1.1, 1.1, -0.1], "moment_of_the_cell_muB": 1.9, "work_function_eV": 4.03, "binding_within_the_cluster_lifted_off_and_frozen_eV": 19.13, "binding_of_that_frozen_cluster_to_the_slab_eV": 7.55, "distance_to_its_periodic_image_ang": 7.7, "atoms_from_its_middle_ang": ["Ru -0.18 -1.66 -0.66", "Ru 1.64 -0.34 -0.66", "Ru 0.18 1.66 -0.67", "Ru 0.92 0.67 1.33", "Ru -0.92 -0.67 1.33", "Ru -1.64 0.34 -0.67"], "nearest_slab_atoms_ang": ["O 2.97 -1.57 -1.73", "O -2.97 1.57 -1.73", "O 0.60 -3.30 -1.73", "O -0.60 3.30 -1.73", "Ti -1.20 -0.88 -2.94", "Ti 1.20 0.88 -2.95", "O -0.75 1.02 -3.23", "O 0.75 -1.02 -3.23", "O 1.73 2.80 -2.91", "O -3.19 -0.80 -2.91", "O -1.73 -2.80 -2.92", "O 3.19 0.80 -2.92", "Ti -1.90 2.59 -3.04", "Ti 1.90 -2.59 -3.04"]}}, "states_in_HSE06+D3(BJ)": {"flat": {"moment_of_the_cell_muB": 2.0, "highest_filled_and_lowest_empty_level_on_the_mesh_from_the_vacuum_eV": [-4.96, -4.04]}, "heaped": {"moment_of_the_cell_muB": 2.0, "highest_filled_and_lowest_empty_level_on_the_mesh_from_the_vacuum_eV": [-4.34, -4.03]}, "clean slab": {"band_edges_from_the_vacuum_on_a_2x2_mesh_through_Gamma_eV": [-8.27, -4.88]}, "D3's_part_of_heaped_less_flat_which_can_jump_with_coordination_eV": 0.69}, "lone_adatom": {"binding_against_the_free_atom_eV": {"r²SCAN+rVV10": 2.57, "PBEsol": 3.53, "rev-vdW-DF2": 3.08, "HSE06+D3(BJ)": 2.3}, "in_r²SCAN+rVV10": {"each_atom's_nearest_in_the_slab_ang": ["O 1.98, O 2.01, Ti 2.18"], "heights_over_the_clean_slab's_highest_atom_but_H_ang": [0.38], "largest_move_of_a_slab_atom_but_H_ang": 0.37, "bader_charge_e": 0.52, "atoms'_Hirshfeld_moments_muB": [0.0], "moment_of_the_cell_muB": 0.0, "highest_filled_and_lowest_empty_level_on_the_mesh_from_the_vacuum_eV": [-5.77, -4.65]}}, "free_atom's_unpaired_electrons": {"r²SCAN+rVV10": 4.0, "PBEsol": 4.0, "rev-vdW-DF2": 4.0, "HSE06+D3(BJ)": 4.0}, "bulk_metal_cohesive_energy_eV": {"r²SCAN+rVV10": 6.67, "PBEsol": 7.77, "rev-vdW-DF2": 7.16}, "clean_slab_in_r²SCAN+rVV10": {"band_edges_from_the_vacuum_on_a_2x2_mesh_through_Gamma_eV": [-7.53, -5.3]}, "other_runs": "Those of the lone adatom, the clean slab and the other references are in this pair's record of two atoms, and each smaller cluster's in its own.", "notes_on_the_results": {"doubts": ["The lone adatom is only metastable. A separate search found one that stretches or opens a bond of the surface, and is more strongly bound by 0.32 eV in r²SCAN+rVV10 (11% of its binding).", "The program questioned the state or energy of the flat cluster in HSE06+D3(BJ) (dispersion_reference_change, unconfirmed_state)."]}, "run_times": ["relaxations with a learned potential, and not DFT, 5 runs (132 atoms): 1 to 48 s each on one shared H100.", "search for a cluster's structures on the learned potential PET-MAD-S v1.6.0 (132 atoms): 1,350 s on 8 vCPUs (AMD EPYC).", "search for a cluster's structures on the learned potential PET-OMat-S v1.0.0 (132 atoms): 1,109 s on 8 vCPUs (AMD EPYC).", "r²SCAN+rVV10 points of a first look at a cluster, in the DFT code, 6 runs (132 atoms): 722 to 881 s each on 8 vCPUs (AMD EPYC, Intel Xeon).", "r²SCAN+rVV10 points of a first look at a cluster (first steps chosen on PET-MAD-S v1.6.0, corrected to them), in the DFT code, 8 runs (132 atoms): 480 to 1,203 s each on 8 vCPUs (AMD EPYC, Intel Xeon).", "r²SCAN+rVV10 points of a first look at a cluster (first steps chosen on PET-OMat-S v1.0.0, corrected to them), in the DFT code, 7 runs (132 atoms): 477 to 1,245 s each on 8 vCPUs (AMD EPYC, Intel Xeon).", "r²SCAN+rVV10 points that relax a cluster, in the DFT code, 3 runs (132 atoms): 584 to 1,209 s each on 8 vCPUs (Intel Xeon).", "r²SCAN+rVV10 points that relax a cluster (first steps chosen on PET-OMat-S v1.0.0, corrected to them), in the DFT code, 4 runs (132 atoms): 710 to 1,334 s each on 8 vCPUs (Intel Xeon).", "r²SCAN+rVV10 points that relax a cluster (first steps chosen on PET-MAD-S v1.6.0, corrected to them), in the DFT code (132 atoms): 1,333 s on 8 vCPUs (Intel Xeon).", "r²SCAN+rVV10 points that relax a cluster, with the search for lower states, in the DFT code (132 atoms): 1,276 s on 16 vCPUs (AMD EPYC).", "r²SCAN+rVV10 points that relax a cluster, with the search for lower states (first steps chosen on PET-OMat-S v1.0.0, corrected to them), in the DFT code (132 atoms): 1,526 s on 16 vCPUs (AMD EPYC).", "PBEsol points that relax a cluster, with the search for lower states, in the DFT code (132 atoms): 629 s on 16 vCPUs (AMD EPYC).", "rev-vdW-DF2 points that relax a cluster, with the search for lower states, in the DFT code (132 atoms): 746 s on 16 vCPUs (AMD EPYC).", "HSE06+D3(BJ) single point of a cluster on its slab, with the search for lower states, in the DFT code, 2 runs (132 atoms): 360 to 510 s each on one H200.", "r²SCAN+rVV10 single points of a cluster lifted off its slab, with the search for lower states, in the DFT code, 2 runs (6 atoms): 1,150 to 1,436 s each on 8 vCPUs (Intel Xeon).", "PBEsol points that relax a cluster, with the search for lower states (first steps chosen on PET-OMat-S v1.0.0, corrected to them), in the DFT code (132 atoms): 547 s on 16 vCPUs (AMD EPYC).", "rev-vdW-DF2 points that relax a cluster, with the search for lower states (first steps chosen on PET-OMat-S v1.0.0, corrected to them), in the DFT code (132 atoms): 1,126 s on 16 vCPUs (Intel Xeon)."]}